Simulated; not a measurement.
{"formula": "Rb4BaGe3O9", "space_group": "C2", "property": "Bader charges", "method": {"name": "r²SCAN, with Bader's analysis of the density", "program": "our DFT code", "known_error": "In our tests on over 100 crystals, our DFT code's and VASP's mean charges of an element differed by 0.01 e in the median, and by about 0.3 e at most, in perchlorates, where our DFT code's match a calculation with all the electrons."}, "notes": ["A Bader charge is not an oxidation state: in a salt it's usually smaller, and in an alloy it also counts how the atoms share the space.", "Our own script averages the atoms' charges, and gives any maximum of the density on a bond between two like atoms of a non-metal or metalloid to those atoms.", "The remaining notes are on the crystal's structure and ground state.", "The gap in r²SCAN is typically 20 to 30% too narrow, by our tests."], "values": {"mean_charges_e": {"Rb": 0.86, "Ba": 1.62, "Ge": 2.4, "O": -1.36}, "mean_basin_volumes_Å3": {"Rb": 25.8, "Ba": 24.7, "Ge": 8.4, "O": 17.8}}, "structure": {"cell": {"a": 8.445, "b": 12.72, "c": 11.672, "beta": 90.54}, "sites": [["Rb", "2a", 0, 0, 0], ["Rb", "2a", 0, 0.401, 0], ["Rb", "2b", 0, 0.4546, 0.5], ["Rb", "2b", 0, 0.9792, 0.5], ["Rb", "4c", 0.0517, 0.7818, 0.7535], ["Rb", "4c", 0.2176, 0.4858, 0.7543], ["Ba", "4c", 0.0125, 0.2234, 0.268], ["Ge", "4c", 0.1928, 0.7035, 0.4652], ["Ge", "4c", 0.1935, 0.6977, 0.03], ["Ge", "4c", 0.2212, 0.5259, 0.2427], ["O", "2a", 0, 0.7525, 0], ["O", "2b", 0, 0.7544, 0.5], ["O", "4c", 0.0741, 0.0181, 0.7512], ["O", "4c", 0.1199, 0.4094, 0.2575], ["O", "4c", 0.1441, 0.6139, 0.349], ["O", "4c", 0.1553, 0.5765, 0.106], ["O", "4c", 0.2073, 0.3094, 0.5905], ["O", "4c", 0.2122, 0.1673, 0.0965], ["O", "4c", 0.2199, 0.2875, 0.8782], ["O", "4c", 0.226, 0.1366, 0.4201]], "relaxed_in": "r²SCAN", "starting_structure": "a guess, made by putting other elements into another crystal's structure, and relaxing or resizing it with learned potentials"}, "ground_state": {"method": "r²SCAN", "program": "our DFT code", "energy_above_hull_meV_per_atom": 0, "magnetic_order": "none"}, "run_times": {"this_property": ["Our DFT code, r²SCAN single point with Bader charges (34 atoms, 60 k-points): 38 s on 16 vCPUs (Intel Xeon)."]}}